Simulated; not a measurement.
{"series": "On the fivefold site of the (01-12) face of a trifluoride of corner-sharing octahedra, a metal atom takes 1 py", "what_changes": "the compound", "about": "These values are gathered from the members' own records, and the series may have further members that aren't given here. A pair of members is compared in the methods that have both. The methods disagree on it if two put it in opposite orders, each by more than any stated margin, and it's otherwise too close to tell if one is within that margin. Signs are counted likewise. A percentage is null where the mean size is within the margin. Agreement between methods doesn't show that they're right.", "quantities": [{"quantity": "the energy to take up the last ligand, in eV", "methods_and_checks": ["A model of a step in thermal atomic layer etching. Materials and reagents are varied systematically, so this pair needn't be a known or workable etch. Each value is the energy of its equation's right side less the left, so a large positive one is a very unfavourable step. What isn't in square brackets is a gas. Each gas is the one written molecule, though some would condense or form dimers, as those of Al and Ga do strongly. Plane-wave PAW DFT, with no zero-point terms. Learned potentials proposed the structures, r²SCAN+rVV10 converged them, and any other method is a single point on those. RPBE has no dispersion term, so can put a state that dispersion binds, as it does a large adsorbed molecule, far too high. This sort of step hasn't been checked against measurements on surfaces. With two or more ligands on the atom, one search alone can miss a far lower form. "], "members": [{"member": "AlF₃", "note": "[surface] + pyridine → [Al with 1 py]. py is pyridine.", "r²SCAN+rVV10": -2.26, "HSE06-D3(BJ)": -2.14, "rev-vdW-DF2": -2.01, "RPBE": -1.04, "ωB97M-V": -2.22}, {"member": "GaF₃", "note": "[surface] + pyridine → [Ga with 1 py]. py is pyridine.", "r²SCAN+rVV10": -2.3, "HSE06-D3(BJ)": -2.13, "rev-vdW-DF2": -2.03, "RPBE": -1.03, "ωB97M-V": -2.24}], "agreement": {"margin": 0.03, "all methods but RPBE": {"on_each_member's_sign": {"agree": 2, "disagree": 0}, "on_each_pair's_order": {"agree": 0, "disagree": 0, "too_close_to_tell": 1}}, "all methods": {"on_each_member's_sign": {"agree": 2, "disagree": 0}, "on_each_pair's_order": {"agree": 0, "disagree": 0, "too_close_to_tell": 1}}, "HSE06-D3(BJ) against r²SCAN+rVV10": {"on_each_member's_sign": {"agree": 2, "disagree": 0}, "on_each_pair's_order": {"agree": 0, "disagree": 0, "too_close_to_tell": 1}, "mean_difference": 0.145, "mean_absolute_difference_as_percent_of_the_mean_size": 6.4, "mean_absolute_difference_in_changes_between_members_as_percent_of_their_mean_size": 125.0}, "rev-vdW-DF2 against r²SCAN+rVV10": {"on_each_member's_sign": {"agree": 2, "disagree": 0}, "on_each_pair's_order": {"agree": 0, "disagree": 0, "too_close_to_tell": 1}, "mean_difference": 0.26, "mean_absolute_difference_as_percent_of_the_mean_size": 11.4, "mean_absolute_difference_in_changes_between_members_as_percent_of_their_mean_size": 50.0}, "ωB97M-V against r²SCAN+rVV10": {"on_each_member's_sign": {"agree": 2, "disagree": 0}, "on_each_pair's_order": {"agree": 0, "disagree": 0, "too_close_to_tell": 1}, "mean_difference": 0.05, "mean_absolute_difference_as_percent_of_the_mean_size": 2.2, "mean_absolute_difference_in_changes_between_members_as_percent_of_their_mean_size": 50.0}, "RPBE against r²SCAN+rVV10": {"on_each_member's_sign": {"agree": 2, "disagree": 0}, "on_each_pair's_order": {"agree": 0, "disagree": 0, "too_close_to_tell": 1}, "mean_difference": 1.24, "mean_absolute_difference_as_percent_of_the_mean_size": 54.6, "mean_absolute_difference_in_changes_between_members_as_percent_of_their_mean_size": 125.0}}}, {"quantity": "the energy for the atom to leave with its ligands, in eV", "methods_and_checks": ["A model of a step in thermal atomic layer etching. Materials and reagents are varied systematically, so this pair needn't be a known or workable etch. Each value is the energy of its equation's right side less the left, so a large positive one is a very unfavourable step. What isn't in square brackets is a gas. Each gas is the one written molecule, though some would condense or form dimers, as those of Al and Ga do strongly. Plane-wave PAW DFT, with no zero-point terms. Learned potentials proposed the structures, r²SCAN+rVV10 converged them, and any other method is a single point on those. RPBE has no dispersion term, so can put a state that dispersion binds, as it does a large adsorbed molecule, far too high. This sort of step hasn't been checked against measurements on surfaces. With two or more ligands on the atom, one search alone can miss a far lower form. "], "members": [{"member": "AlF₃", "note": "[Al with 1 py] → [vacancy] + AlF₃(py). In r²SCAN+rVV10 the vacancy can heal by 0.7 eV.", "r²SCAN+rVV10": 5.95, "HSE06-D3(BJ)": 5.43, "rev-vdW-DF2": 4.93, "RPBE": 2.74, "ωB97M-V": 5.76}, {"member": "GaF₃", "note": "[Ga with 1 py] → [vacancy] + GaF₃(py). In r²SCAN+rVV10 the vacancy can heal by 1.1 eV.", "r²SCAN+rVV10": 5.19, "HSE06-D3(BJ)": 4.59, "rev-vdW-DF2": 4.09, "RPBE": 1.97, "ωB97M-V": 5.0}], "agreement": {"margin": 0.03, "all methods but RPBE": {"on_each_member's_sign": {"agree": 2, "disagree": 0}, "on_each_pair's_order": {"agree": 1, "disagree": 0}}, "all methods": {"on_each_member's_sign": {"agree": 2, "disagree": 0}, "on_each_pair's_order": {"agree": 1, "disagree": 0}}, "HSE06-D3(BJ) against r²SCAN+rVV10": {"on_each_member's_sign": {"agree": 2, "disagree": 0}, "on_each_pair's_order": {"agree": 1, "disagree": 0}, "mean_difference": -0.56, "mean_absolute_difference_as_percent_of_the_mean_size": 10.1, "mean_absolute_difference_in_changes_between_members_as_percent_of_their_mean_size": 10.5}, "rev-vdW-DF2 against r²SCAN+rVV10": {"on_each_member's_sign": {"agree": 2, "disagree": 0}, "on_each_pair's_order": {"agree": 1, "disagree": 0}, "mean_difference": -1.06, "mean_absolute_difference_as_percent_of_the_mean_size": 19.0, "mean_absolute_difference_in_changes_between_members_as_percent_of_their_mean_size": 10.5}, "ωB97M-V against r²SCAN+rVV10": {"on_each_member's_sign": {"agree": 2, "disagree": 0}, "on_each_pair's_order": {"agree": 1, "disagree": 0}, "mean_difference": -0.19, "mean_absolute_difference_as_percent_of_the_mean_size": 3.4, "mean_absolute_difference_in_changes_between_members_as_percent_of_their_mean_size": 0.0}, "RPBE against r²SCAN+rVV10": {"on_each_member's_sign": {"agree": 2, "disagree": 0}, "on_each_pair's_order": {"agree": 1, "disagree": 0}, "mean_difference": -3.22, "mean_absolute_difference_as_percent_of_the_mean_size": 57.7, "mean_absolute_difference_in_changes_between_members_as_percent_of_their_mean_size": 1.3}}}, {"quantity": "the energy of the whole removal from this site, in eV", "methods_and_checks": ["A model of a step in thermal atomic layer etching. Materials and reagents are varied systematically, so this pair needn't be a known or workable etch. Each value is the energy of its equation's right side less the left, so a large positive one is a very unfavourable step. What isn't in square brackets is a gas. Each gas is the one written molecule, though some would condense or form dimers, as those of Al and Ga do strongly. Plane-wave PAW DFT, with no zero-point terms. Learned potentials proposed the structures, r²SCAN+rVV10 converged them, and any other method is a single point on those. RPBE has no dispersion term, so can put a state that dispersion binds, as it does a large adsorbed molecule, far too high. This sort of step hasn't been checked against measurements on surfaces. With two or more ligands on the atom, one search alone can miss a far lower form. "], "members": [{"member": "AlF₃", "note": "[surface] + pyridine → [vacancy] + AlF₃(py). In r²SCAN+rVV10 the vacancy can heal by 0.7 eV.", "r²SCAN+rVV10": 3.69, "HSE06-D3(BJ)": 3.29, "rev-vdW-DF2": 2.92, "RPBE": 1.7, "ωB97M-V": 3.53}, {"member": "GaF₃", "note": "[surface] + pyridine → [vacancy] + GaF₃(py). In r²SCAN+rVV10 the vacancy can heal by 1.1 eV.", "r²SCAN+rVV10": 2.89, "HSE06-D3(BJ)": 2.46, "rev-vdW-DF2": 2.06, "RPBE": 0.95, "ωB97M-V": 2.75}], "agreement": {"margin": 0.03, "all methods but RPBE": {"on_each_member's_sign": {"agree": 2, "disagree": 0}, "on_each_pair's_order": {"agree": 1, "disagree": 0}}, "all methods": {"on_each_member's_sign": {"agree": 2, "disagree": 0}, "on_each_pair's_order": {"agree": 1, "disagree": 0}}, "HSE06-D3(BJ) against r²SCAN+rVV10": {"on_each_member's_sign": {"agree": 2, "disagree": 0}, "on_each_pair's_order": {"agree": 1, "disagree": 0}, "mean_difference": -0.415, "mean_absolute_difference_as_percent_of_the_mean_size": 12.6, "mean_absolute_difference_in_changes_between_members_as_percent_of_their_mean_size": 3.8}, "rev-vdW-DF2 against r²SCAN+rVV10": {"on_each_member's_sign": {"agree": 2, "disagree": 0}, "on_each_pair's_order": {"agree": 1, "disagree": 0}, "mean_difference": -0.8, "mean_absolute_difference_as_percent_of_the_mean_size": 24.3, "mean_absolute_difference_in_changes_between_members_as_percent_of_their_mean_size": 7.5}, "ωB97M-V against r²SCAN+rVV10": {"on_each_member's_sign": {"agree": 2, "disagree": 0}, "on_each_pair's_order": {"agree": 1, "disagree": 0}, "mean_difference": -0.15, "mean_absolute_difference_as_percent_of_the_mean_size": 4.6, "mean_absolute_difference_in_changes_between_members_as_percent_of_their_mean_size": 2.5}, "RPBE against r²SCAN+rVV10": {"on_each_member's_sign": {"agree": 2, "disagree": 0}, "on_each_pair's_order": {"agree": 1, "disagree": 0}, "mean_difference": -1.97, "mean_absolute_difference_as_percent_of_the_mean_size": 59.7, "mean_absolute_difference_in_changes_between_members_as_percent_of_their_mean_size": 6.2}}}, {"quantity": "the energy of the whole removal from the bulk crystal, in eV", "methods_and_checks": ["A model of a step in thermal atomic layer etching. Materials and reagents are varied systematically, so this pair needn't be a known or workable etch. Each value is the energy of its equation's right side less the left, so a large positive one is a very unfavourable step. What isn't in square brackets is a gas. Each gas is the one written molecule, though some would condense or form dimers, as those of Al and Ga do strongly. Plane-wave PAW DFT, with no zero-point terms. Learned potentials proposed the structures, r²SCAN+rVV10 converged them, and any other method is a single point on those. RPBE has no dispersion term, so can put a state that dispersion binds, as it does a large adsorbed molecule, far too high. This sort of step hasn't been checked against measurements on surfaces. With two or more ligands on the atom, one search alone can miss a far lower form. "], "members": [{"member": "AlF₃", "note": "[Al's share of the crystal] + pyridine → AlF₃(py).", "r²SCAN+rVV10": 1.42, "HSE06-D3(BJ)": 1.2, "rev-vdW-DF2": 0.99, "RPBE": 0.28, "ωB97M-V": 1.33}, {"member": "GaF₃", "note": "[Ga's share of the crystal] + pyridine → GaF₃(py).", "r²SCAN+rVV10": 1.06, "HSE06-D3(BJ)": 0.76, "rev-vdW-DF2": 0.54, "RPBE": -0.2, "ωB97M-V": 0.96}], "agreement": {"margin": 0.03, "all methods but RPBE": {"on_each_member's_sign": {"agree": 2, "disagree": 0}, "on_each_pair's_order": {"agree": 1, "disagree": 0}}, "all methods": {"on_each_member's_sign": {"agree": 1, "disagree": 1}, "on_each_pair's_order": {"agree": 1, "disagree": 0}}, "HSE06-D3(BJ) against r²SCAN+rVV10": {"on_each_member's_sign": {"agree": 2, "disagree": 0}, "on_each_pair's_order": {"agree": 1, "disagree": 0}, "mean_difference": -0.26, "mean_absolute_difference_as_percent_of_the_mean_size": 21.0, "mean_absolute_difference_in_changes_between_members_as_percent_of_their_mean_size": 22.2}, "rev-vdW-DF2 against r²SCAN+rVV10": {"on_each_member's_sign": {"agree": 2, "disagree": 0}, "on_each_pair's_order": {"agree": 1, "disagree": 0}, "mean_difference": -0.475, "mean_absolute_difference_as_percent_of_the_mean_size": 38.3, "mean_absolute_difference_in_changes_between_members_as_percent_of_their_mean_size": 25.0}, "ωB97M-V against r²SCAN+rVV10": {"on_each_member's_sign": {"agree": 2, "disagree": 0}, "on_each_pair's_order": {"agree": 1, "disagree": 0}, "mean_difference": -0.095, "mean_absolute_difference_as_percent_of_the_mean_size": 7.7, "mean_absolute_difference_in_changes_between_members_as_percent_of_their_mean_size": 2.8}, "RPBE against r²SCAN+rVV10": {"on_each_member's_sign": {"agree": 1, "disagree": 1}, "on_each_pair's_order": {"agree": 1, "disagree": 0}, "mean_difference": -1.2, "mean_absolute_difference_as_percent_of_the_mean_size": 96.8, "mean_absolute_difference_in_changes_between_members_as_percent_of_their_mean_size": 33.3}}}]}